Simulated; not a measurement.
{"material": "R-3m RbHoSe₂(10-14) on P-3m1 Cs₂PtC₂(10-10)", "family": "junctions of semiconductors and insulators", "design": {"substrate": "Cs2PtC2", "film": "RbHoSe2", "fit": 1}, "method": "One abrupt interface between two stoichiometric slabs in vacuum, at 0 K, with the film strained to the substrate. Each crystal was relaxed beforehand in r²SCAN+rVV10 in VASP. The learned potential PET-MAD ranked its faces and endings, and with D3 chose the arrangement, and but for a ferromagnet set the film's thinning and inner displacements and each slab's far face, which DFT holds as they are. r²SCAN+rVV10 in our DFT code (PAW, 480 eV, dipole correction) relaxed up to 6 Å on each side of the interface, and the same atoms of each slab alone, for up to three pairs of endings. The values are those of the pair with the highest work of separation less what its two cuts cost in the potential. Band edges are those of the unstrained bulk crystals in HSE06, plus any spin–orbit shift from r²SCAN in VASP, lined up by the atoms' potentials in each slab's middle, and followed to the interface along any field there.", "check_against_measurements": {"summary": "The valence offsets were compared with published measurements on 103 pairs, whatever face was measured, and the conduction offsets on 40, many of them derived from measured gaps. They were 0.91 and 0.93 eV off (root mean square). Half of the valence offsets were within 0.38 eV, but 19 missed by over 1 eV, and the worst by 3.9 eV. Sorted afterwards, those with a face that is said to be made neutral by a partly filled plane, or with a warning of a field, did no better than predicting no change, and those with a gap of over 6 eV were about 1.2 eV off. The work and the dipole are unchecked. About a fifth of the library was added after this comparison: most of its magnets, ordered alloys and semimetals, every crystal of over 24 atoms, and those with Pr, Nd or a noble gas.", "properties": {"valence offset": {"bar": "missed, with a mean error in a change of 0.92 eV, against a bar of 0.35 and 1.76 for predicting no change", "least_change_taken_as_resolved": "0.95 eV"}, "conduction offset": {"bar": "missed, with a mean error in a change of 0.70 eV, against a bar of 0.35 and 1.42 for predicting no change", "least_change_taken_as_resolved": "0.95 eV"}}}, "known_limit": "Where our DFT code holds a lanthanide's 4f shell in the core, it uses pslibrary's PAW files with an added f projector. That projector was set by agreement with VASP, so a repeat in VASP isn't wholly independent.", "warnings": ["The 4f electrons of Ho are held in the core, as for a trivalent atom.", "Nothing tests whether the two crystals would react, or whether this interface could be grown. Other faces, endings or oxygen contents can give very different values."], "caution": "Some of these results are doubtful; see the notes after them.", "substrate": {"formula": "Cs2PtC2", "space_group": "P-3m1", "lattice_lengths_A": [5.638, 5.638, 5.199], "face": "(10-10)", "cells_in_the_ending": 1, "outer_planes_before_relaxing": "Cs, PtC₂ at 1.6 Å", "hse06_gap_eV": 1.51, "spin_orbit_coupling_included": true, "bare_ionisation_energy_eV": 1.83, "bare_electron_affinity_eV": 0.31}, "film": {"formula": "RbHoSe2", "space_group": "R-3m", "lattice_lengths_A": [4.176, 4.176, 23.696], "face": "(10-14)", "cells_in_the_ending": 1, "outer_planes_before_relaxing": "RbHoSe, Se at 0.4 Å", "hse06_gap_eV": 2.56, "spin_orbit_coupling_included": true, "bare_ionisation_energy_eV": 4.85, "bare_electron_affinity_eV": 2.29}, "fit": "3 cells of RbHoSe₂(10-14) on 4 of Cs₂PtC₂(10-10), with [12-3-1] along [0001], in 117.2 Å² and 172 atoms; the film is strained by +2.4% and −1.3% in the plane and −0.2% along its normal", "values": {"valence_offset_eV": -2.27, "conduction_offset_eV": -1.22, "work_of_separation_J_per_m2": 0.22, "shortest_distance_across_A": 3.32, "interface_dipole_eV": 0.76, "alignment": "staggered (type II), with the lower conduction edge in RbHoSe₂ and the higher valence edge in Cs₂PtC₂"}, "standard_errors": {"valence_offset_eV": 0.2, "conduction_offset_eV": 0.2}, "definitions": {"valence_offset_eV": "The film's valence edge less the substrate's.", "conduction_offset_eV": "The film's conduction edge less the substrate's.", "work_of_separation_J_per_m2": "The energy to part the interface into two relaxed slabs, with the film still strained.", "shortest_distance_across_A": "The shortest distance between an atom of the substrate and one of the film.", "interface_dipole_eV": "How far joining raises the film's levels against the substrate's, from where a common vacuum level puts them.", "standard_errors": "Rough allowances for tied endings, a field in a slab or charge in r²SCAN's bands. They aren't statistical, and leave out the method's own error."}, "search": ["the learned potential PET-MAD, with D3's dispersion, relaxed 32 placings, and has a work of separation of 0.24 J/m² for this one", "Cs₂PtC₂ ends, before relaxing and in one cell of its face, in Cs, PtC₂ at 1.6 Å", "RbHoSe₂ ends, before relaxing and in one cell of its face, in RbHoSe, Se at 0.4 Å", "the potential has no spin, and was given Y in place of Ho"], "other_endings": [], "bonding": "shortest distance across 3.32 Å (Rb–C, the film's atom first); contacts within 1.17 times their covalent radii and 0.7 Å of both atoms' shortest: Rb–C 0.9 per nm² at 3.32 Å, Rb–Pt 0.9 per nm² at 3.43 Å, Se–Cs 4.3 per nm² at 3.56–4.02 Å, Rb–Cs 1.7 per nm² at 3.78–3.79 Å, Ho–Cs 1.7 per nm² at 4.25–4.35 Å", "structure": {"cell_A": [[-10.397, 0.0, 0.0], [-5.199, -11.276, 0.0], [0.0, 0.0, 56.0]], "symbols": "Cs Pt C C Cs Cs Pt C C Cs Cs Pt C C Cs Cs Pt C C Cs Cs Pt C C Cs Cs Pt C C Cs Cs Pt C C Cs Cs Pt C C Cs Cs Pt C C Cs Cs Pt C C Cs Cs Pt C C Cs Cs Pt C C Cs Cs Pt C C Cs Cs Pt C C Cs Cs Pt C C Cs Cs Pt C C Cs Cs Pt C C Cs Cs Pt C C Cs Cs Pt C C Cs Cs Pt C C Cs Se Rb Ho Se Se Rb Ho Se Se Rb Ho Se Se Rb Ho Se Se Rb Ho Se Se Rb Ho Se Se Rb Ho Se Se Rb Ho Se Se Rb Ho Se Se Rb Ho Se Se Rb Ho Se Se Rb Ho Se Se Rb Ho Se Se Rb Ho Se Se Rb Ho Se Se Rb Ho Se Se Rb Ho Se Se Rb Ho Se", "substrate_atoms": 100, "positions_from_the_learned_potential_A": [[-6.79, -2.8, 7.08], [-10.11, -5.63, 8.64], [-6.88, -5.62, 8.67], [-8.14, -5.63, 8.65], [-8.97, -2.81, 10.32], [-6.64, -0.0, 11.89], [-10.4, -2.82, 13.52], [-7.16, -2.82, 13.52], [-8.43, -2.82, 13.52], [-8.96, -5.64, 15.15], [-6.64, -2.82, 16.77], [-10.4, -5.64, 18.4], [-7.16, -5.64, 18.4], [-8.43, -5.64, 18.4], [-8.96, -2.82, 20.03], [-6.64, -0.0, 21.66], [-10.4, -2.82, 23.29], [-7.16, -2.82, 23.29], [-8.43, -2.82, 23.29], [-8.95, -5.64, 24.96], [-6.61, -2.81, 26.45], [-10.54, -5.65, 28.18], [-7.31, -5.66, 28.1], [-8.57, -5.68, 28.17], [-8.26, -2.81, 29.82], [-1.59, -2.8, 7.08], [-4.91, -5.63, 8.64], [-12.07, -5.62, 8.67], [-2.94, -5.63, 8.65], [-3.77, -2.81, 10.32], [-1.44, -0.0, 11.89], [-5.2, -2.82, 13.52], [-1.96, -2.82, 13.52], [-3.23, -2.82, 13.52], [-3.76, -5.64, 15.15], [-1.44, -2.82, 16.77], [-5.2, -5.64, 18.4], [-12.36, -5.64, 18.4], [-3.23, -5.64, 18.4], [-3.76, -2.82, 20.03], [-1.44, -0.0, 21.66], [-5.2, -2.82, 23.29], [-1.96, -2.82, 23.29], [-3.23, -2.82, 23.29], [-3.74, -5.63, 24.86], [-1.38, -2.79, 26.63], [-5.35, -5.61, 27.99], [-12.51, -5.62, 28.09], [-3.37, -5.59, 28.0], [-3.77, -2.96, 29.8], [-6.79, -8.44, 7.08], [-10.11, -11.27, 8.64], [-6.88, -11.26, 8.67], [-8.14, -11.27, 8.65], [-8.97, -8.45, 10.32], [-6.64, -5.64, 11.89], [-10.4, -8.46, 13.52], [-7.16, -8.46, 13.52], [-8.43, -8.46, 13.52], [-8.96, -11.28, 15.15], [-6.64, -8.46, 16.77], [-10.4, -11.28, 18.4], [-7.16, -11.28, 18.4], [-8.43, -11.28, 18.4], [-8.96, -8.46, 20.03], [-6.64, -5.64, 21.66], [-10.4, -8.46, 23.29], [-7.16, -8.46, 23.29], [-8.43, -8.46, 23.29], [-3.78, -0.02, 24.98], [-6.73, -8.53, 26.63], [-5.3, -0.04, 28.17], [-2.07, -0.02, 28.44], [-3.33, -0.03, 28.33], [-9.41, -8.51, 29.84], [-11.99, -8.44, 7.08], [-15.31, -11.27, 8.64], [-12.07, -11.26, 8.67], [-13.34, -11.27, 8.65], [-14.16, -8.45, 10.32], [-11.84, -5.64, 11.89], [-5.2, -8.46, 13.52], [-12.36, -8.46, 13.52], [-13.63, -8.46, 13.52], [-14.16, -11.28, 15.15], [-11.84, -8.46, 16.77], [-5.2, -11.28, 18.4], [-12.36, -11.28, 18.4], [-13.63, -11.28, 18.4], [-14.16, -8.46, 20.03], [-11.84, -5.64, 21.66], [-5.2, -8.46, 23.29], [-12.36, -8.46, 23.29], [-13.63, -8.46, 23.29], [-14.22, -11.27, 24.96], [-11.86, -8.45, 26.49], [-0.1, -0.03, 28.35], [-7.27, -0.01, 28.11], [-8.53, -0.02, 28.16], [-14.17, -8.34, 29.61], [-10.36, -8.17, 48.91], [-6.9, -8.96, 48.92], [-12.91, -7.05, 48.43], [-5.22, -6.0, 48.48], [-12.99, -7.08, 45.67], [-11.31, -4.13, 45.61], [-5.32, -6.04, 45.6], [-6.24, -8.72, 45.4], [-13.92, -9.76, 42.69], [-12.27, -6.82, 42.48], [-6.2, -8.71, 42.48], [-10.62, -3.89, 42.26], [-6.15, -8.65, 39.61], [-4.5, -5.71, 39.4], [-10.57, -3.84, 39.4], [-11.52, -6.54, 39.18], [-8.8, -7.56, 36.46], [-5.45, -8.45, 36.3], [-11.46, -6.51, 36.32], [-3.78, -5.45, 36.19], [-11.56, -6.58, 33.32], [-9.96, -3.62, 33.13], [-12.51, -9.28, 33.5], [-4.7, -8.16, 33.0], [-3.43, -0.65, 48.91], [-10.37, -1.44, 48.92], [-11.18, -10.81, 48.43], [-13.89, -9.76, 48.48], [-11.26, -10.84, 45.67], [-9.57, -7.89, 45.61], [-13.98, -9.8, 45.6], [-9.7, -1.2, 45.4], [-6.99, -2.24, 42.69], [-10.54, -10.58, 42.48], [-9.67, -1.19, 42.48], [-8.89, -7.65, 42.26], [-9.62, -1.13, 39.61], [-13.17, -9.47, 39.4], [-8.84, -7.59, 39.4], [-9.78, -10.3, 39.18], [-1.88, -0.06, 36.46], [-8.97, -0.87, 36.23], [-9.67, -10.25, 36.31], [-12.42, -9.23, 36.22], [-9.78, -10.26, 33.32], [-8.04, -7.26, 33.19], [-5.57, -1.67, 33.47], [-8.12, -0.61, 32.84], [-12.1, -4.41, 48.91], [-8.63, -5.2, 48.92], [-4.24, -3.29, 48.43], [-6.95, -2.24, 48.48], [-4.33, -3.32, 45.67], [-2.64, -0.37, 45.61], [-7.05, -2.28, 45.6], [-7.97, -4.96, 45.4], [-5.25, -6.0, 42.69], [-3.6, -3.07, 42.48], [-7.94, -4.95, 42.48], [-1.96, -0.13, 42.26], [-7.88, -4.89, 39.61], [-6.24, -1.95, 39.4], [-1.9, -0.08, 39.4], [-2.85, -2.78, 39.18], [-10.54, -3.83, 36.45], [-7.18, -4.61, 36.28], [-2.78, -2.72, 36.31], [-5.51, -1.67, 36.2], [-2.87, -2.76, 33.35], [-6.37, -11.15, 31.85], [-3.85, -5.49, 33.46], [-6.35, -4.3, 32.82]], "relaxed_positions_A": [[-6.79, -2.8, 7.08], [-10.11, -5.63, 8.64], [-6.88, -5.62, 8.67], [-8.14, -5.63, 8.65], [-8.97, -2.81, 10.32], [-6.64, 0.0, 11.89], [-10.4, -2.82, 13.52], [-7.16, -2.82, 13.52], [-8.43, -2.82, 13.52], [-8.96, -5.64, 15.15], [-6.64, -2.82, 16.77], [-10.4, -5.64, 18.4], [-7.16, -5.64, 18.4], [-8.43, -5.64, 18.4], [-8.96, -2.82, 20.03], [-6.64, 0.0, 21.66], [-10.4, -2.82, 23.29], [-7.16, -2.82, 23.29], [-8.43, -2.82, 23.29], [-8.95, -5.64, 24.96], [-6.57, -2.84, 26.44], [-10.55, -5.65, 28.21], [-7.32, -5.68, 28.17], [-8.59, -5.68, 28.21], [-8.22, -2.8, 29.77], [-1.59, -2.8, 7.08], [-4.91, -5.63, 8.64], [-12.07, -5.62, 8.67], [-2.94, -5.63, 8.65], [-3.77, -2.81, 10.32], [-1.44, 0.0, 11.89], [-5.2, -2.82, 13.52], [-1.96, -2.82, 13.52], [-3.23, -2.82, 13.52], [-3.76, -5.64, 15.15], [-1.44, -2.82, 16.77], [-5.2, -5.64, 18.4], [-12.36, -5.64, 18.4], [-3.23, -5.64, 18.4], [-3.76, -2.82, 20.03], [-1.44, 0.0, 21.66], [-5.2, -2.82, 23.29], [-1.96, -2.82, 23.29], [-3.23, -2.82, 23.29], [-3.75, -5.63, 24.88], [-1.35, -2.81, 26.59], [-5.36, -5.65, 28.09], [-12.52, -5.63, 28.15], [-3.39, -5.63, 28.07], [-3.74, -2.99, 29.73], [-6.79, -8.44, 7.08], [-10.11, -11.27, 8.64], [-6.88, -11.26, 8.67], [-8.14, -11.27, 8.65], [-8.97, -8.45, 10.32], [-6.64, -5.64, 11.89], [-10.4, -8.46, 13.52], [-7.16, -8.46, 13.52], [-8.43, -8.46, 13.52], [-8.96, -11.28, 15.15], [-6.64, -8.46, 16.77], [-10.4, -11.28, 18.4], [-7.16, -11.28, 18.4], [-8.43, -11.28, 18.4], [-8.96, -8.46, 20.03], [-6.64, -5.64, 21.66], [-10.4, -8.46, 23.29], [-7.16, -8.46, 23.29], [-8.43, -8.46, 23.29], [-3.75, -0.02, 24.98], [-6.69, -8.51, 26.6], [-5.31, -0.04, 28.22], [-2.07, -0.03, 28.42], [-3.34, -0.04, 28.35], [-9.39, -8.49, 29.76], [-11.99, -8.44, 7.08], [-15.31, -11.27, 8.64], [-12.07, -11.26, 8.67], [-13.34, -11.27, 8.65], [-14.16, -8.45, 10.32], [-11.84, -5.64, 11.89], [-5.2, -8.46, 13.52], [-12.36, -8.46, 13.52], [-13.63, -8.46, 13.52], [-14.16, -11.28, 15.15], [-11.84, -8.46, 16.77], [-5.2, -11.28, 18.4], [-12.36, -11.28, 18.4], [-13.63, -11.28, 18.4], [-14.16, -8.46, 20.03], [-11.84, -5.64, 21.66], [-5.2, -8.46, 23.29], [-12.36, -8.46, 23.29], [-13.63, -8.46, 23.29], [-14.2, -11.28, 24.94], [-11.84, -8.46, 26.46], [-0.1, -0.03, 28.34], [-7.27, -0.02, 28.15], [-8.54, -0.03, 28.19], [-14.01, -8.39, 29.6], [-10.41, -8.16, 48.84], [-6.95, -8.95, 48.86], [-12.95, -7.04, 48.36], [-5.27, -5.99, 48.42], [-13.04, -7.08, 45.6], [-11.35, -4.12, 45.55], [-5.36, -6.03, 45.53], [-6.28, -8.71, 45.33], [-13.96, -9.75, 42.62], [-12.31, -6.82, 42.41], [-6.25, -8.7, 42.41], [-10.66, -3.89, 42.2], [-6.2, -8.64, 39.54], [-4.55, -5.7, 39.33], [-10.61, -3.83, 39.33], [-11.56, -6.53, 39.12], [-8.83, -7.55, 36.44], [-5.49, -8.44, 36.22], [-11.48, -6.5, 36.26], [-3.79, -5.43, 36.15], [-11.57, -6.56, 33.37], [-9.98, -3.6, 33.03], [-12.52, -9.26, 33.49], [-4.66, -8.11, 33.0], [-3.48, -0.65, 48.84], [-10.41, -1.44, 48.86], [-11.22, -10.8, 48.36], [-13.93, -9.75, 48.42], [-11.31, -10.84, 45.6], [-9.62, -7.88, 45.55], [-14.03, -9.79, 45.53], [-9.75, -1.19, 45.33], [-7.03, -2.23, 42.62], [-10.58, -10.58, 42.41], [-9.72, -1.18, 42.41], [-8.93, -7.64, 42.2], [-9.66, -1.12, 39.54], [-13.21, -9.46, 39.33], [-8.88, -7.59, 39.33], [-9.83, -10.29, 39.12], [-1.92, -0.06, 36.46], [-9.02, -0.86, 36.16], [-9.71, -10.24, 36.25], [-12.43, -9.21, 36.19], [-9.81, -10.23, 33.36], [-8.04, -7.26, 33.07], [-5.56, -1.64, 33.44], [-8.11, -0.59, 32.9], [-12.14, -4.41, 48.84], [-8.68, -5.2, 48.86], [-4.29, -3.29, 48.36], [-7.0, -2.23, 48.42], [-4.37, -3.32, 45.6], [-2.69, -0.37, 45.55], [-7.1, -2.27, 45.53], [-8.01, -4.95, 45.33], [-5.3, -5.99, 42.62], [-3.65, -3.06, 42.41], [-7.98, -4.94, 42.41], [-2.0, -0.13, 42.2], [-7.93, -4.88, 39.54], [-6.28, -1.94, 39.33], [-1.95, -0.07, 39.33], [-2.9, -2.77, 39.12], [-10.58, -3.82, 36.44], [-7.2, -4.61, 36.22], [-2.81, -2.71, 36.25], [-5.51, -1.66, 36.15], [-2.87, -2.73, 33.36], [-6.34, -11.13, 31.6], [-3.84, -5.46, 33.43], [-6.34, -4.27, 32.88]], "largest_force_eV_per_A": 0.028}, "notes_on_the_results": {"warnings": ["In r²SCAN's narrower gaps the two crystals' bands overlap, so charge that passes between them may make the offsets too small.", "The interface has rearranged, moving an atom of Rb in RbHoSe₂ by 1.6 Å. The work includes that, and another search could end elsewhere."]}, "run_times": ["structure search with the learned potential PET-MAD and D3 (172 atoms): 315 s on 16 vCPUs (AMD EPYC).", "r²SCAN+rVV10 potentials and edges of a bulk crystal in our DFT code, 2 runs (4 to 5 atoms): 6 s each on 16 vCPUs (AMD EPYC).", "HSE06 band edges of a bulk crystal in our DFT code (5 atoms): 8 s on 16 vCPUs (AMD EPYC).", "HSE06 band edges of a bulk crystal in our DFT code (4 atoms): 20 s on 16 vCPUs (AMD EPYC).", "r²SCAN+rVV10 relaxation of a slab in our DFT code, 3 runs (72 to 172 atoms): 87 to 545 s each on 16 vCPUs (AMD EPYC, Intel Xeon).", "r²SCAN+rVV10 single point of a slab in our DFT code, 3 runs (72 to 172 atoms): 37 to 483 s each on 16 vCPUs (AMD EPYC, Intel Xeon)."]}